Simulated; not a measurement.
{"title": "Diffusion of F through Mo₃Al, as an interstitial", "series": ["F in intermetallic compounds, between the sites", "Light impurities in Mo₃Al, between the sites"], "method": "Plane-wave PAW DFT in VASP 6.6.1, in a neutral periodic cell of the ideal crystal, of fixed size, with no spin–orbit coupling. The supercells have no spin, though PBEsol tested the guest's main structures for a moment. The learned potentials PET-MAD-S 1.6 and PET-OMAD-S 1.0 proposed structures and shaped the optimiser's steps, and give none of the values. r²SCAN relaxed them with quicker settings: a coarse 2×2×2 k-mesh, a smearing of 0.2 eV, a cutoff of 400 eV, and softer PAW datasets, some with fewer semicore shells. Those also gave the guest's force constants, by central differences with the host held still. Its final energies are single points at 500 eV, with the recommended or harder datasets, on a 4×4×4 mesh in the coarse mesh's density (Harris's energy), extrapolated from a smearing of 0.1 eV to none. For those each structure was given any symmetry that it had within 0.1 Å, and stretched to those datasets' lattice, which was relaxed at 800 eV. r²SCAN+rVV10, PBEsol and RPBE gave single points at those structures on the coarse mesh, stretched to each one's own lattice (for r²SCAN+rVV10 only to first order, by the pressure), and take r²SCAN's correction for the mesh and its force constants. Each relaxed its own gases and elements.", "search": "Between them the potentials found 10 forms and tried 114 paths. r²SCAN's runs on those that could matter numbered 12 for single points, 3 for relaxations and 1 for searches for saddles. Each new saddle that converged was followed down to its ends. Twenty random cases were searched again, harder and from another seed but with the same potentials. They gave no path that was over 0.02 eV (1%) lower. The guest may push out a host atom that stays near, but the crystal has no other defect. In a real film, grain boundaries are often much faster than the lattice.", "definitions": "A migration barrier is the highest saddle of the lowest path found on which the guest can travel without end in those directions, over its lowest form. Directions are on the conventional cell's three axes. The diffusivity is a lone interstitial's, from harmonic transition-state theory for each hop found, summed over the crystal's network of them. It counts only the guest's own vibrations, and leaves out the host's, tunnelling, recrossing, expansion, melting and changes of phase. The theory fails where a barrier is under a few kT, and an error of 0.1 eV is 0.75 decades at 400 °C. The activation energy and D₀ are those of the tangent to ln D against 1/kT. The permeability is the interstitials' steady flux times a film's thickness, with 1 bar of each named gas on one side and no guest on the other. It assumes a dilute solution, surfaces in equilibrium with the gases, and that no compound of the guest forms, so under a reactive gas it's only a coefficient, to be scaled down to the guest's real activity. A relaxation volume is the defect's swelling of the crystal at a fixed shape: the rise in the cell's pressure times its volume, over the bulk modulus for an even scaling of the perfect crystal. A free crystal's can differ much where the crystal is anisotropic or its atoms shift under pressure, and a small one even in sign. The strain energy is roughly what the even swelling would release, and hasn't been taken off.", "known_errors": "We found no sound measurement for this sort of guest and host, so these values are unchecked. In tests, a still finer mesh moved barriers by up to 0.04 eV (3%) in eight cases, harder datasets at 600 eV by up to 0.01 eV (1%) in six, and a self-consistent density by as much in five. The fine mesh's own correction can be 0.2 eV (about 10%), so the path that the coarse one chose may not be quite the lowest. The cell's size wasn't tested. Relaxation volumes come from the coarse mesh, and were up to 12% off for five interstitials, and probably about 20% for copper's vacancy, though one doubtful test gave 50%. A hop that seemed to lie well under the highest had only one single point, which can miss its top.", "host": {"name": "Mo₃Al", "structure": "Cr₃Si type (A15)", "space_group": "Pm-3n (223)", "r²SCAN lattice constants, Å": [4.952, 4.952, 4.952], "r²SCAN bulk modulus, under a uniform stretch with no relaxation, GPa": 235, "supercell": "128 sites, about 14 Å or more from their images", "formation energy, eV per atom": {"r²SCAN": -0.26, "r²SCAN+rVV10": -0.25, "PBEsol": -0.24, "RPBE": -0.24}, "r²SCAN mean Bader charges, e": {"Mo": -0.4, "Al": 1.19}}, "traps": "In r²SCAN, the Al vacancy binds this guest by 2.59 eV. In r²SCAN, the Mo vacancy binds this guest by 3.13 eV. Such traps lower the effective diffusivity, but not the steady permeation by interstitials.", "values": {"migration barrier in all three dimensions, eV": {"static": {"r²SCAN": 0.42, "r²SCAN+rVV10": 0.41, "PBEsol": 0.25, "RPBE": 0.27}, "with zero-point energies": {"r²SCAN": 0.4, "r²SCAN+rVV10": 0.39, "PBEsol": 0.22, "RPBE": 0.25}}, "agreement": "r²SCAN, r²SCAN+rVV10, PBEsol and RPBE put the lowest static barrier from 0.25 to 0.42 eV, a spread of 40% of r²SCAN's value. Only r²SCAN is at its own minimum and saddle, which may explain part of that.", "diffusivity": {"log₁₀ D, with D in m²/s": {"100 °C": {"r²SCAN": -12.3, "r²SCAN+rVV10": -12.2, "PBEsol": -10.0, "RPBE": -10.3}, "400 °C": {"r²SCAN": -9.8, "r²SCAN+rVV10": -9.8, "PBEsol": -8.6, "RPBE": -8.8}, "800 °C": {"r²SCAN": -8.8, "r²SCAN+rVV10": -8.7, "PBEsol": -8.0, "RPBE": -8.1}}, "activation energy at 400 °C, eV": {"r²SCAN": 0.4, "r²SCAN+rVV10": 0.39, "PBEsol": 0.23, "RPBE": 0.25}, "log₁₀ D₀ at 400 °C, with D₀ in m²/s": {"r²SCAN": -6.9, "r²SCAN+rVV10": -6.9, "PBEsol": -6.9, "RPBE": -6.9}}, "log₁₀ of the permeability, in atoms m⁻¹ s⁻¹": {"under F₂": {"100 °C": {"r²SCAN": -2.5, "r²SCAN+rVV10": -1.8, "PBEsol": -3.7, "RPBE": -7.8}, "400 °C": {"r²SCAN": 6.6, "r²SCAN+rVV10": 7.0, "PBEsol": 5.9, "RPBE": 3.7}, "800 °C": {"r²SCAN": 10.9, "r²SCAN+rVV10": 11.1, "PBEsol": 10.5, "RPBE": 9.0}}, "under HF and H₂": {"100 °C": {"r²SCAN": -39.9, "r²SCAN+rVV10": -39.1, "PBEsol": -40.8, "RPBE": -43.6}, "400 °C": {"r²SCAN": -14.3, "r²SCAN+rVV10": -13.8, "PBEsol": -14.8, "RPBE": -16.3}, "800 °C": {"r²SCAN": -2.3, "r²SCAN+rVV10": -2.1, "PBEsol": -2.6, "RPBE": -3.6}}}}, "the lowest form, in r²SCAN": {"form": "The guest lies 1.41 Å from the nearest site, which is one of Al.", "guest's nearest atoms' distances, Å": {"Al": [1.75], "Mo": [2.07, 2.08, 2.08]}, "guest's Bader charge, e": -0.92, "guest's Bader volume, Å³": 7.8, "quanta of the guest's vibrations, meV": [46, 60, 67], "relaxation volume, Å³": 11.7, "strain energy of the fixed cell, eV": 0.05, "atoms around the guest (x y z from it, Å)": "Al -0.81 0.00 -1.55; Mo 2.07 0.00 -0.04; Mo -0.72 -1.35 1.40; Mo -0.72 1.35 1.40; Mo 0.61 2.54 -1.28; Mo 0.61 -2.54 -1.28; Mo 1.84 0.00 2.48; Mo 1.87 0.00 -2.50; Mo -3.17 0.00 0.00; Al 1.83 -2.49 1.22; Al 1.83 2.49 1.22; Mo -1.88 -2.49 -1.24; Mo -1.88 2.49 -1.24"}, "the highest saddle for travel in all three dimensions, in r²SCAN": {"on a hop in which": "the guest moves 1.35 Å", "form": "The guest lies 1.75 Å from the nearest site, which is one of Mo.", "guest's nearest atoms' distances, Å": {"Mo": [2.07, 2.07, 2.07], "Al": [2.22, 2.22]}, "guest's Bader charge, e": -0.92, "guest's Bader volume, Å³": 8.0, "quanta of the guest's vibrations across the path, meV": [61, 61], "relaxation volume, Å³": 11.3, "strain energy of the fixed cell, eV": 0.05, "atoms around the guest (x y z from it, Å)": "Mo -1.46 0.00 -1.46; Mo 0.00 1.46 1.46; Mo 1.46 -1.46 0.00; Al 1.28 1.28 -1.28; Al -1.28 -1.28 1.28; Mo 2.49 1.24 1.27; Mo -1.27 2.49 -1.24; Mo 1.24 -1.27 -2.49; Mo 1.27 -1.24 2.49; Mo -2.49 1.27 1.24; Mo -1.24 -2.49 -1.27"}, "path": {"about": "These hops can be repeated without end, with any steps between forms that differ by under 0.35 Å, which are taken to have no barrier and aren't listed. Energies here are r²SCAN's with the quicker settings, which can be 0.1 eV or more off, over form A, which is the lowest. A form with no energy wasn't fully relaxed in DFT, and its shape may be a learned potential's.", "forms": {"A": {"energy, eV": 0.0, "form": "The guest lies 1.41 Å from the nearest site, which is one of Al.", "guest's nearest atoms' distances, Å": {"Al": [1.75], "Mo": [2.07, 2.08, 2.08]}}, "B": {"energy, eV": 0.08, "form": "The guest lies 1.47 Å from the nearest site, which is one of Al.", "guest's nearest atoms' distances, Å": {"Al": [1.77], "Mo": [2.12, 2.12, 2.12]}}}, "hops": [{"from": "A", "to": "B", "top, eV": null, "note": "No saddle was shown to join these forms. The path is a learned potential's or a straight one, which DFT checked only by single points."}, {"from": "B", "to": "B", "in which": "the guest moves 1.35 Å", "top, eV": 0.41}, {"from": "B", "to": "A", "top, eV": null, "note": "No saddle was shown to join these forms. The path is a learned potential's or a straight one, which DFT checked only by single points."}]}, "run_times": ["a perfect crystal, relaxed in r²SCAN in VASP, 4 runs (1 to 8 atoms): 50 to 393 s each on 32 vCPUs (AMD EPYC, Intel Xeon).", "a perfect crystal, relaxed in PBEsol in VASP, 3 runs (1 to 8 atoms): 27 to 182 s each on 32 vCPUs (AMD EPYC).", "a perfect crystal, relaxed in RPBE in VASP, 3 runs (1 to 8 atoms): 27 to 259 s each on 32 vCPUs (AMD EPYC, Intel Xeon).", "a perfect crystal, relaxed in r²SCAN+rVV10 in VASP, 3 runs (1 to 8 atoms): 50 to 359 s each on 32 vCPUs (AMD EPYC, Intel Xeon).", "a reference gas, relaxed in r²SCAN in VASP, with its vibrations, 3 runs (2 atoms): 197 to 355 s each on 16 vCPUs (AMD EPYC, Intel Xeon).", "a reference gas, relaxed in PBEsol in VASP, with its vibrations, 3 runs (2 atoms): 142 to 195 s each on 16 vCPUs (AMD EPYC, Intel Xeon).", "a reference gas, relaxed in RPBE in VASP, with its vibrations, 3 runs (2 atoms): 90 to 153 s each on 16 vCPUs (AMD EPYC).", "a reference gas, relaxed in r²SCAN+rVV10 in VASP, with its vibrations, 3 runs (2 atoms): 550 to 829 s each on 16 vCPUs (AMD EPYC).", "single points in r²SCAN and r²SCAN+rVV10 in VASP, with Bader charges by critic2, and r²SCAN's levels on the fine mesh, 4 runs (128 to 129 atoms): 4,855 to 10,237 s each on 32 vCPUs (AMD EPYC, Intel Xeon).", "a PBEsol single point in VASP, on the coarse mesh, 4 runs (128 to 129 atoms): 1,447 to 2,099 s each on 16 vCPUs (AMD EPYC, Intel Xeon).", "a RPBE single point in VASP, on the coarse mesh, 4 runs (128 to 129 atoms): 1,167 to 1,463 s each on 16 vCPUs (AMD EPYC, Intel Xeon).", "a search for forms and paths with the learned potential PET-MAD-S 1.6, which only proposes structures (129 atoms): 3,587 s on 8 vCPUs (AMD EPYC).", "a search for forms and paths with the learned potential PET-OMAD-S 1.0, which only proposes structures (129 atoms): 3,845 s on 8 vCPUs (AMD EPYC).", "the choice of the next runs, with any further paths from the learned potential PET-MAD-S 1.6, 4 runs: 2 to 3 s each on 4 vCPUs (AMD EPYC).", "a r²SCAN single point in VASP, to screen a proposed structure, 12 runs (129 atoms): 1,347 to 7,396 s each on 16 vCPUs (AMD EPYC, Intel Xeon).", "a r²SCAN relaxation in VASP, with the guest's force constants, 3 runs (129 atoms): 6,195 to 7,421 s each on 32 vCPUs (AMD EPYC, Intel Xeon).", "a r²SCAN search for a saddle in VASP, with the guest's force constants and a descent to its ends (129 atoms): 7,506 s on 32 vCPUs (AMD EPYC).", "PBEsol single points in VASP, with and without spin, 2 runs (129 atoms): 3,250 to 5,290 s each on 16 vCPUs (AMD EPYC)."]}